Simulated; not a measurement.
{"series": "Pairs of an interstitial H with a defect on a site of Zr in monoclinic ZrO2, at the charge 0", "what_changes": "the partner", "about": "These values are gathered from the members' own records, and the series may have further members that aren't given here. A pair of members is compared in the methods that have both. The methods disagree on it if two put it in opposite orders, each by more than any stated margin, and it's otherwise too close to tell if one is within that margin. Signs are counted likewise. A percentage is null where the mean size is within the margin. Agreement between methods doesn't show that they're right.", "quantities": [{"quantity": "the relaxation volume, in Å³", "methods_and_checks": ["Plane-wave PAW DFT, from supercells' stresses, with each method on its own lattice. Against measurements, and as a share of their mean size, HSE06 missed the volumes of 12 dopants in Si, Ge, GaAs and diamond by 20% on average, the pressure shifts of 16 levels in Si, Ge, GaAs and InP by 19%, and the traceless dipoles of 6 defects in Si and diamond by 26%, with every clear sign right. Most of those levels' shifts are largely the band's own. No other host was checked, and so no oxide or nitride."], "members": [{"member": "Al on a site of Zr", "HSE06": -2.3, "DD-r²SCAN": -1.1, "r²SCAN": -0.9}, {"member": "La on a site of Zr", "HSE06": 16.7, "DD-r²SCAN": 17.1, "r²SCAN": 17.2}, {"member": "Nb on a site of Zr", "HSE06": -2.7, "DD-r²SCAN": -3.0, "r²SCAN": -2.7}, {"member": "Sc on a site of Zr", "HSE06": -0.5, "DD-r²SCAN": -1.2, "r²SCAN": -1.2}, {"member": "Ta on a site of Zr", "HSE06": -3.0, "DD-r²SCAN": -3.3, "r²SCAN": -3.1}, {"member": "Y on a site of Zr", "HSE06": 6.6, "DD-r²SCAN": 6.1, "r²SCAN": 6.2}], "agreement": {"margin": 0.7, "all methods": {"on_each_member's_sign": {"agree": 5, "disagree": 0, "too_close_to_tell": 1}, "on_each_pair's_order": {"agree": 11, "disagree": 0, "too_close_to_tell": 4}}, "DD-r²SCAN against HSE06": {"on_each_member's_sign": {"agree": 5, "disagree": 0, "too_close_to_tell": 1}, "on_each_pair's_order": {"agree": 11, "disagree": 0, "too_close_to_tell": 4}, "mean_difference": -0.0333, "mean_absolute_difference_as_percent_of_the_mean_size": 10.7, "mean_absolute_difference_in_changes_between_members_as_percent_of_their_mean_size": 9.5}, "r²SCAN against HSE06": {"on_each_member's_sign": {"agree": 5, "disagree": 0, "too_close_to_tell": 1}, "on_each_pair's_order": {"agree": 11, "disagree": 0, "too_close_to_tell": 4}, "mean_difference": 0.117, "mean_absolute_difference_as_percent_of_the_mean_size": 9.7, "mean_absolute_difference_in_changes_between_members_as_percent_of_their_mean_size": 10.4}}}]}